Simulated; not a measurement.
{"material": "Pm-3m TaIr₃(111) on P6₃/mmc BaNiO₃(10-10)", "family": "metals on semiconductors and insulators", "design": {"substrate": "BaNiO3", "film": "TaIr3", "fit": 1}, "method": "One abrupt interface between two stoichiometric slabs in vacuum, at 0 K, with the film strained to the substrate. Indices are on the axes of each space group's standard setting. Each crystal was relaxed beforehand in r²SCAN+rVV10 in VASP. The learned potential PET-MAD ranked its faces and endings, and with D3 chose the arrangement, and but for magnetic metals and some other magnets set the film's thinning and inner displacements and each slab's far face, which DFT holds as they are. r²SCAN+rVV10 in our DFT code (PAW, 480 eV, dipole correction) relaxed up to 6 Å on each side of the interface, and the same atoms of each slab alone, for up to three pairs of endings. The values are those of the pair with the highest work of separation less the cost of its two cuts, which is the potential's less what the bare slabs gain in DFT. Band edges are those of the unstrained bulk crystals in HSE06, plus any spin–orbit shift from r²SCAN in VASP, lined up by the atoms' potentials in each slab's middle, and followed to the interface along any field there.", "check_against_measurements": {"summary": "The barriers were compared with published measurements on 249 pairs, whatever face was measured and with a pair's two barriers related by its measured gap, and were 0.45 eV off for electrons and 0.53 for holes (root mean square), with the largest misses on wide gaps. Their differences between two substrates under one metal beat predicting none, though for electrons only narrowly without the gaps of over 5 eV, but those between two metals on one substrate didn't: they were 0.44 eV off against 0.38, though 70% of those measured at 0.2 eV or more had the right sign. The works were compared with those of 62 pairs, mostly from liquid drops on ceramics or glass and then raised by 28% (the median by which the solid metals' calculated surface energies exceed their liquids' measured surface tensions), and were 0.76 J/m² too high on average, most of all on nitrides, SiC and diamond, and their differences were worse than predicting none (1.04 against 0.54 J/m²). The dipole is unchecked. Where two metals' barriers were calculated to differ by 0.65 eV or more, the measured difference was typically a third of that, so a ranking of metals is the calculation's, and may not hold in real contacts. The 25 electron barriers that were calculated at 0.6 eV or less, with 1.5 eV or more for holes, were 0.5 eV too low on average. About a fifth of the library was added after this comparison: most of its magnets, ordered alloys and semimetals, every crystal of over 24 atoms, and those with Pr, Nd or a noble gas. Eleven electron barriers with those metals, seven of them Cr's, were then 0.77 eV off, or 0.43 without Cr on BN, which was 2.2 eV too low. Three more were stopped unfinished.", "properties": {"electron barrier": {"bar": "missed, with an error in a change of substrate of 0.63 eV, against a bar of 0.40 and 1.31 for predicting no change", "least_change_taken_as_resolved": "0.65 eV"}, "hole barrier": {"bar": "missed, with an error in a change of substrate of 0.80 eV, against a bar of 0.40 and 1.71 for predicting no change", "least_change_taken_as_resolved": "0.8 eV"}}, "failed": {"a barrier's change between two metals on one substrate": "an error of 0.44 eV, against a bar of 0.40 and 0.38 for predicting no change", "work of separation": "an error in a change of 1.04 J/m², against a bar of 0.45 and 0.54 for predicting no change"}}, "known_limit": "Against measurements of liquid metals on crystals with a gap, this method's works of separation did worse than predicting no change. They are those of ideal, clean faces, and can be many times the measured ones, above all on diamond, SiC and nitrides.", "warnings": ["Nothing tests how far the two crystals would react in time, or whether this interface could be grown. Other faces, endings or oxygen contents can give very different values."], "caution": "Some of these results are doubtful; see the notes after them.", "substrate": {"formula": "BaNiO3", "space_group": "P6_3/mmc", "lattice_lengths_A": [5.616, 5.616, 4.764], "face": "(10-10)", "cells_in_the_ending": 1, "outer_planes_before_relaxing": "BaO, O₂ at 0.9 Å, Ni₂ at 1.6 Å, O₂ at 2.3 Å", "on_the_relaxed_bare_face": "each element's outermost atom lies at a depth of 0.0 Å for O, 0.0 Å for Ba and 1.4 Å for Ni", "hse06_gap_eV": 3.2, "r2scan_rvv10_gap_without_spin_orbit_coupling_eV": 1.62, "spin_orbit_coupling_included": true, "bare_ionisation_energy_eV": 5.29, "bare_electron_affinity_eV": 2.1}, "film": {"formula": "TaIr3", "space_group": "Pm-3m", "lattice_lengths_A": [3.886, 3.886, 3.886], "face": "(111)", "cells_in_the_ending": 1, "outer_planes_before_relaxing": "TaIr₃, TaIr₃ at 2.2 Å", "on_the_relaxed_bare_face": "each element's outermost atom lies at a depth of 0.0 Å for Ir and 0.0 Å for Ta", "note": "The lattice lengths are the unstrained crystal's, and the bare levels the strained film's.", "bare_work_function_eV": 5.37}, "fit": "2 cells of TaIr₃(111) on 2 of BaNiO₃(10-10), with [10-1] along [1-210], in 53.5 Å² and 148 atoms; the film is strained by +2.2% and +0.1% in the plane and −0.3% along its normal", "values": {"electron_barrier_eV": 0.76, "hole_barrier_eV": 2.43, "work_of_separation_J_per_m2": 1.85, "shortest_distance_across_A": 1.79, "interface_dipole_eV": 2.51}, "standard_errors": {}, "definitions": {"electron_barrier_eV": "The substrate's conduction edge less the Fermi level.", "hole_barrier_eV": "The Fermi level less the substrate's valence edge.", "work_of_separation_J_per_m2": "The energy to part the interface into two relaxed slabs, with the film still strained.", "shortest_distance_across_A": "The shortest distance between an atom of the substrate and one of the film.", "interface_dipole_eV": "How far joining raises the film's levels against the substrate's, from where a common vacuum level puts them."}, "search": ["the learned potential PET-MAD, with D3's dispersion, relaxed 32 placings, and has a work of separation of 1.97 J/m² for this one", "BaNiO₃ ends, before relaxing and in one cell of its face, in BaO, O₂ at 0.9 Å, Ni₂ at 1.6 Å, O₂ at 2.3 Å", "TaIr₃ ends, before relaxing and in one cell of its face, in TaIr₃, TaIr₃ at 2.2 Å"], "other_endings": [], "bonding": "shortest distance across 1.79 Å (Ta–O, the film's atom first); contacts within 1.17 times their covalent radii and 0.7 Å of both atoms' shortest: Ta–O 3.7 per nm² at 1.79 Å, Ir–O 3.7 per nm² at 2.16 Å, Ir–Ba 3.7 per nm² at 2.72 Å", "structure": {"cell_A": [[0.0, 5.616, 0.0], [-9.527, 0.0, 0.0], [0.0, 0.0, 50.4]], "symbols": "Ba O O O Ni Ni O O O Ba Ba O O O Ni Ni O O O Ba Ba O O O Ni Ni O O O Ba Ba O O O Ni Ni O O O Ba Ba O O O Ni Ni O O O Ba Ba O O O Ni Ni O O O Ba Ba O O O Ni Ni O O O Ba Ba O O O Ni Ni O O O Ba Ba O O O Ni Ni O O O Ba Ba O O O Ni Ni O O O Ba Ta Ir Ir Ir Ta Ir Ir Ir Ta Ir Ir Ir Ta Ir Ir Ir Ta Ir Ir Ir Ta Ir Ir Ir Ta Ir Ir Ir Ta Ir Ir Ir Ta Ir Ir Ir Ta Ir Ir Ir Ta Ir Ir Ir Ta Ir Ir Ir", "substrate_atoms": 100, "positions_from_the_learned_potential_A": [[-1.19, 2.81, 7.29], [-1.19, 0.0, 7.29], [-3.57, 4.34, 8.02], [-3.57, 1.27, 8.02], [-2.39, 0.0, 8.7], [-4.75, 0.0, 8.7], [-1.19, 1.26, 9.43], [-1.19, 4.36, 9.43], [-3.57, 0.0, 10.17], [-3.58, 2.81, 10.41], [-1.19, 5.62, 12.0], [-1.19, 2.81, 12.18], [-3.57, 1.56, 12.9], [-3.57, 4.06, 12.9], [-2.38, 2.81, 13.62], [-4.76, 2.81, 13.62], [-1.19, 4.06, 14.34], [-1.19, 1.56, 14.34], [-3.57, 2.81, 15.07], [-3.57, 0.0, 15.24], [-1.19, 2.81, 16.87], [-1.19, 5.62, 17.04], [-3.57, 4.37, 17.77], [-3.57, 1.25, 17.77], [-2.38, 5.62, 18.49], [-4.76, 5.62, 18.49], [-1.19, 1.25, 19.21], [-1.19, 4.37, 19.21], [-3.57, 5.62, 19.93], [-3.57, 2.81, 20.11], [-1.19, 5.62, 21.73], [-1.19, 2.81, 21.91], [-3.57, 1.56, 22.63], [-3.57, 4.06, 22.63], [-2.38, 2.81, 23.35], [-4.76, 2.81, 23.35], [-1.19, 4.06, 24.07], [-1.19, 1.56, 24.07], [-3.57, 2.81, 24.79], [-3.57, 5.61, 24.98], [-1.18, 2.74, 26.5], [-1.15, 5.48, 26.89], [-3.75, 4.37, 27.49], [-3.33, 1.23, 27.49], [-2.33, 5.48, 28.28], [-4.75, 0.12, 28.28], [-1.16, 1.61, 30.01], [-1.15, 4.29, 29.05], [-3.53, 5.6, 29.79], [-3.55, 2.8, 29.45], [-5.96, 2.81, 7.29], [-5.95, 0.0, 7.29], [-8.33, 4.34, 8.02], [-8.33, 1.27, 8.02], [-7.15, 0.0, 8.7], [-9.52, 0.0, 8.7], [-5.95, 1.26, 9.43], [-5.95, 4.36, 9.43], [-8.33, 0.0, 10.17], [-8.34, 2.81, 10.41], [-5.95, 5.62, 12.0], [-5.95, 2.81, 12.18], [-8.34, 1.56, 12.9], [-8.34, 4.06, 12.9], [-7.15, 2.81, 13.62], [0.0, 2.81, 13.62], [-5.95, 4.06, 14.34], [-5.95, 1.56, 14.34], [-8.34, 2.81, 15.07], [-8.34, 0.0, 15.24], [-5.95, 2.81, 16.87], [-5.95, 5.62, 17.04], [-8.34, 4.37, 17.77], [-8.34, 1.25, 17.77], [-7.15, 5.62, 18.49], [0.0, 5.62, 18.49], [-5.95, 1.25, 19.21], [-5.95, 4.37, 19.21], [-8.34, 5.62, 19.93], [-8.34, 2.81, 20.11], [-5.95, 5.62, 21.73], [-5.95, 2.81, 21.91], [-8.34, 1.56, 22.63], [-8.34, 4.06, 22.63], [-7.15, 2.81, 23.35], [0.0, 2.81, 23.35], [-5.95, 4.06, 24.07], [-5.95, 1.56, 24.07], [-8.34, 2.81, 24.79], [-8.33, 5.61, 24.98], [-5.94, 2.87, 26.49], [-5.92, 0.13, 26.89], [-8.09, 4.38, 27.49], [-8.51, 1.25, 27.49], [-7.09, 0.13, 28.28], [-9.51, 5.49, 28.29], [-5.92, 1.32, 29.05], [-5.93, 4.0, 30.01], [-8.29, 0.02, 29.79], [-8.31, 2.81, 29.45], [-9.13, 4.21, 43.07], [-6.77, 0.02, 43.11], [-9.12, 1.4, 43.11], [-6.76, 2.78, 43.11], [-7.55, 1.4, 40.99], [-0.39, 5.61, 40.93], [-7.54, 4.21, 40.93], [-0.39, 2.81, 40.93], [-5.94, 4.21, 38.68], [-8.33, 2.81, 38.69], [-5.94, 1.4, 38.69], [-8.32, 5.62, 38.69], [-9.12, 4.22, 36.45], [-6.72, 5.61, 36.47], [-9.12, 1.41, 36.46], [-6.74, 2.82, 36.46], [-7.49, 1.35, 34.19], [-0.34, 0.0, 34.21], [-7.51, 4.26, 34.24], [-0.4, 2.82, 34.26], [-1.16, 1.4, 31.8], [-8.29, 2.77, 32.18], [-5.92, 1.42, 32.04], [-8.31, 5.59, 31.94], [-4.37, 1.4, 43.07], [-2.0, 2.83, 43.11], [-4.35, 4.21, 43.11], [-2.0, 5.59, 43.11], [-2.78, 4.21, 40.99], [-5.16, 2.8, 40.93], [-2.77, 1.4, 40.93], [-5.16, 0.0, 40.93], [-1.18, 1.4, 38.68], [-3.56, 0.0, 38.69], [-1.18, 4.21, 38.69], [-3.56, 2.81, 38.69], [-4.35, 1.4, 36.45], [-1.97, 2.79, 36.46], [-4.35, 4.21, 36.46], [-1.96, 0.0, 36.47], [-2.73, 4.27, 34.19], [-5.16, 2.79, 34.26], [-2.75, 1.35, 34.24], [-5.11, 5.61, 34.21], [-5.93, 4.21, 31.8], [-3.55, 0.03, 31.93], [-1.16, 4.2, 32.04], [-3.52, 2.84, 32.18]], "relaxed_positions_A": [[-1.19, 2.81, 7.29], [-1.19, 0.0, 7.29], [-3.57, 4.34, 8.02], [-3.57, 1.27, 8.02], [-2.39, 0.0, 8.7], [-4.75, 0.0, 8.7], [-1.19, 1.26, 9.43], [-1.19, 4.36, 9.43], [-3.57, 0.0, 10.17], [-3.58, 2.81, 10.41], [-1.19, 5.62, 12.0], [-1.19, 2.81, 12.18], [-3.57, 1.56, 12.9], [-3.57, 4.06, 12.9], [-2.38, 2.81, 13.62], [-4.76, 2.81, 13.62], [-1.19, 4.06, 14.34], [-1.19, 1.56, 14.34], [-3.57, 2.81, 15.07], [-3.57, 0.0, 15.24], [-1.19, 2.81, 16.87], [-1.19, 5.62, 17.04], [-3.57, 4.37, 17.77], [-3.57, 1.25, 17.77], [-2.38, 5.62, 18.49], [-4.76, 5.62, 18.49], [-1.19, 1.25, 19.21], [-1.19, 4.37, 19.21], [-3.57, 5.62, 19.93], [-3.57, 2.81, 20.11], [-1.19, 5.62, 21.73], [-1.19, 2.81, 21.91], [-3.57, 1.56, 22.63], [-3.57, 4.06, 22.63], [-2.38, 2.81, 23.35], [-4.76, 2.81, 23.35], [-1.19, 4.06, 24.07], [-1.19, 1.56, 24.07], [-3.57, 2.81, 24.79], [-3.56, 5.62, 25.02], [-1.17, 2.73, 26.53], [-1.16, 5.45, 26.85], [-3.79, 4.36, 27.48], [-3.31, 1.24, 27.49], [-2.32, 5.47, 28.27], [-4.77, 0.13, 28.27], [-1.17, 1.59, 30.01], [-1.16, 4.27, 29.04], [-3.53, 5.6, 29.77], [-3.55, 2.8, 29.43], [-5.96, 2.81, 7.29], [-5.95, 0.0, 7.29], [-8.33, 4.34, 8.02], [-8.33, 1.27, 8.02], [-7.15, 0.0, 8.7], [-9.52, 0.0, 8.7], [-5.95, 1.26, 9.43], [-5.95, 4.36, 9.43], [-8.33, 0.0, 10.17], [-8.34, 2.81, 10.41], [-5.95, 5.62, 12.0], [-5.95, 2.81, 12.18], [-8.34, 1.56, 12.9], [-8.34, 4.06, 12.9], [-7.15, 2.81, 13.62], [0.0, 2.81, 13.62], [-5.95, 4.06, 14.34], [-5.95, 1.56, 14.34], [-8.34, 2.81, 15.07], [-8.34, 0.0, 15.24], [-5.95, 2.81, 16.87], [-5.95, 5.62, 17.04], [-8.34, 4.37, 17.77], [-8.34, 1.25, 17.77], [-7.15, 5.62, 18.49], [0.0, 5.62, 18.49], [-5.95, 1.25, 19.21], [-5.95, 4.37, 19.21], [-8.34, 5.62, 19.93], [-8.34, 2.81, 20.11], [-5.95, 5.62, 21.73], [-5.95, 2.81, 21.91], [-8.34, 1.56, 22.63], [-8.34, 4.06, 22.63], [-7.15, 2.81, 23.35], [0.0, 2.81, 23.35], [-5.95, 4.06, 24.07], [-5.95, 1.56, 24.07], [-8.34, 2.81, 24.79], [-8.33, 5.62, 25.02], [-5.94, 2.88, 26.53], [-5.92, 0.17, 26.85], [-8.07, 4.37, 27.49], [-8.55, 1.26, 27.48], [-7.08, 0.14, 28.27], [-9.53, 5.49, 28.27], [-5.92, 1.35, 29.03], [-5.93, 4.03, 30.01], [-8.3, 0.01, 29.77], [-8.31, 2.81, 29.43], [-9.13, 4.21, 43.04], [-6.77, 0.02, 43.08], [-9.12, 1.4, 43.08], [-6.77, 2.78, 43.08], [-7.55, 1.4, 40.96], [-0.4, 5.61, 40.9], [-7.54, 4.21, 40.9], [-0.39, 2.81, 40.9], [-5.95, 4.21, 38.65], [-8.33, 2.81, 38.65], [-5.95, 1.4, 38.65], [-8.33, 5.62, 38.65], [-9.12, 4.21, 36.42], [-6.72, 5.61, 36.44], [-9.12, 1.41, 36.42], [-6.73, 2.81, 36.43], [-7.49, 1.36, 34.17], [-0.35, 0.01, 34.19], [-7.5, 4.26, 34.21], [-0.4, 2.81, 34.21], [-1.16, 1.39, 31.79], [-8.3, 2.77, 32.16], [-5.93, 1.4, 32.04], [-8.31, 5.6, 31.92], [-4.37, 1.4, 43.04], [-2.01, 2.83, 43.08], [-4.36, 4.21, 43.08], [-2.0, 5.59, 43.08], [-2.79, 4.21, 40.96], [-5.16, 2.8, 40.9], [-2.78, 1.4, 40.9], [-5.16, -0.0, 40.9], [-1.18, 1.4, 38.65], [-3.56, 0.0, 38.65], [-1.18, 4.21, 38.65], [-3.56, 2.81, 38.65], [-4.35, 1.4, 36.42], [-1.97, 2.8, 36.43], [-4.35, 4.21, 36.42], [-1.96, 0.0, 36.44], [-2.73, 4.26, 34.17], [-5.16, 2.81, 34.21], [-2.74, 1.35, 34.21], [-5.11, 5.61, 34.19], [-5.93, 4.22, 31.79], [-3.55, 0.01, 31.92], [-1.16, 4.21, 32.04], [-3.53, 2.85, 32.16]], "largest_force_eV_per_A": 0.017}, "notes_on_the_results": {"warnings": ["The crystals have begun to react or mix, and the values include that. These atoms have lost at least half of their shortest bonds to their own crystal, and are bonded to the other: 2 O of BaNiO₃ (from Ni to Ta)."]}, "run_times": ["structure search with the learned potential PET-MAD and D3 (148 atoms): 347 s on 16 vCPUs (AMD EPYC).", "r²SCAN+rVV10 potentials and edges of a bulk crystal in our DFT code (10 atoms): 5 s on 16 vCPUs (AMD EPYC).", "HSE06 band edges of a bulk crystal in our DFT code (10 atoms): 9 s on 16 vCPUs (AMD EPYC).", "r²SCAN+rVV10 relaxation of a slab in our DFT code, 3 runs (48 to 148 atoms): 92 to 770 s each on 16 vCPUs (AMD EPYC).", "r²SCAN+rVV10 single point of a slab in our DFT code (148 atoms): 292 s on 60 vCPUs (Intel Xeon).", "r²SCAN+rVV10 single point of a slab in our DFT code, 2 runs (48 to 100 atoms): 74 to 192 s each on 16 vCPUs (AMD EPYC)."]}